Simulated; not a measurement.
{"formula": "RbSb2Cl7", "space_group": "P-1", "property": "effective masses", "method": {"name": "r²SCAN+rVV10 without spin–orbit coupling or phonons, as the bare bands' conductivity masses, averaged over each edge's carriers at 300 K", "program": "The DFT code and BoltzTraP2 26.3.1", "known_error": "We have no test on bands as narrow as its holes', whose masses depend strongly on the functional, and whose real carriers often hop as small polarons, while in our tests the electrons' masses of 12 semiconductors were 8% off HSE06's."}, "notes": ["A carrier's mass is the harmonic mean over directions.", "The distance to the next band is the least at one k-point, among the states within 0.1 eV of the edge.", "Spin–orbit coupling on its heavy atoms can change the masses markedly.", "Coordinates of k are in the reciprocal axes of the conventional cell.", "The remaining notes are on the crystal's structure and ground state.", "The gap of a halide in r²SCAN+rVV10 is typically 25 to 35% too narrow, by our tests."], "values": {"electron_mass_mₑ": 1.4, "electron_masses_by_direction_mₑ": {"at 24° from [1−1−1]": 0.79, "at 9° from [110]": 1.5, "at 7° from [1−11]": 4.0}, "electron_density_of_states_mass_mₑ": 1.6, "effective_density_of_conduction_states_at_300_K_per_cm3": 5.3e+19, "conduction_bottom_at": "zone-boundary point k = (0.5, 0, 0)", "distance_to_the_next_conduction_band_eV": 0.23, "hole_mass_mₑ": 5.1, "hole_masses_by_direction_mₑ": {"at 19° from [1−1−1]": 2.7, "at 21° from b": 7.4, "at 24° from a": 12}, "hole_density_of_states_mass_mₑ": 5.0, "effective_density_of_valence_states_at_300_K_per_cm3": 2.8e+20, "valence_top_at": "zone-boundary point k = (0.5, 0.5, 0.5)", "distance_to_the_next_valence_band_eV": 0.01}, "structure": {"cell": {"a": 6.873, "b": 8.956, "c": 10.58, "alpha": 76.93, "beta": 74.68, "gamma": 72.79}, "sites": [["Rb", "2i", 0.0839, 0.1761, 0.1449], ["Sb", "2i", 0.292, 0.6405, 0.1565], ["Sb", "2i", 0.4697, 0.2554, 0.5031], ["Cl", "2i", 0.083, 0.2563, 0.8075], ["Cl", "2i", 0.255, 0.5007, 0.9866], ["Cl", "2i", 0.2103, 0.3504, 0.3464], ["Cl", "2i", 0.2477, 0.8431, 0.344], ["Cl", "2i", 0.3145, 0.945, 0.6302], ["Cl", "2i", 0.3271, 0.5651, 0.6384], ["Cl", "2i", 0.3405, 0.8667, 0.982]], "relaxed_in": "r²SCAN+rVV10", "starting_structure": "a guess, made by putting other elements into another crystal's structure, and relaxing or resizing it with learned potentials"}, "ground_state": {"method": "r²SCAN+rVV10", "program": "dft", "energy_above_hull_meV_per_atom": 0, "magnetic_order": "none"}, "run_times": {"this_property": ["r²SCAN+rVV10 single point with band energies, 5 runs (20 atoms, 18 k-points): from 12 s (bands at 50 k-points) to 1.8 min (bands at 320 k-points) on 16 vCPUs, summing to 3.6 min.", "BoltzTraP2, band interpolation and Boltzmann transport (20 atoms, 7 bands, 563 irreducible k-points): 4 s on 4 vCPUs (Intel Xeon).", "Together these used 58 vCPU-minutes."]}}